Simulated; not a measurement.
{"formula": "BaMgGeS4", "space_group": "Fdd2", "property": "band gap", "method": {"name": "HSE06, without phonons or spin–orbit coupling, but for the values that name the coupling", "program": "dft", "known_error": "In our tests on 150 semiconductors to which it gave 1 to 4 eV, HSE06 missed the measured gap by 0.3 eV on average, and was up to about 1 eV too narrow in ionic ones."}, "values": {"band_gap_eV": 3.88, "gap_type": "direct", "valence_top_at": "Γ", "conduction_bottom_at": "Γ", "least_direct_gap_eV": 3.88, "band_gap_with_spin_orbit_eV": 3.84}, "structure": {"cell": {"a": 21.175, "b": 21.765, "c": 12.59}, "sites": [["Ba", "8a", 0, 0, 0], ["Ba", "8a", 0, 0, 0.4906], ["Ba", "16b", 0.0033, 0.2485, 0.9954], ["Mg", "16b", 0.0764, 0.3745, 0.2832], ["Mg", "16b", 0.1107, 0.3763, 0.7525], ["Ge", "16b", 0.0684, 0.125, 0.206], ["Ge", "16b", 0.1116, 0.1253, 0.7468], ["S", "16b", 0.0257, 0.375, 0.6267], ["S", "16b", 0.032, 0.1239, 0.8596], ["S", "16b", 0.048, 0.1265, 0.3775], ["S", "16b", 0.0514, 0.3753, 0.0968], ["S", "16b", 0.1171, 0.206, 0.6384], ["S", "16b", 0.1176, 0.0457, 0.6363], ["S", "16b", 0.1195, 0.0441, 0.1404], ["S", "16b", 0.1199, 0.205, 0.1384]], "relaxed_in": "r²SCAN+rVV10", "starting_structure": "a guess, made by putting other elements into another crystal's structure, and relaxing or resizing it with learned potentials"}, "ground_state": {"method": "r²SCAN+rVV10", "program": "dft", "energy_above_hull_meV_per_atom": 10, "band_gap_eV": 3.14, "magnetic_order": "none"}, "notes_on_the_results": {"notes": ["The gap with spin–orbit coupling is HSE06's, less the 0.04 eV that the coupling takes from the gap in r²SCAN on this structure."]}, "run_times": {"this_property": ["HSE06 single point with band energies (56 atoms, 4 k-points, bands at 3 k-points): 2.0 min on 32 vCPUs (Intel Xeon).", "r²SCAN single point, 2 runs (56 atoms): 7 s (2×2×2 k-mesh) and 57 s (3×3×3 k-mesh) on 16 vCPUs.", "r²SCAN single point with band energies, 2 runs (56 atoms, 2×2×2 k-mesh): 33 s (bands at 4 k-points) and 1.9 min (bands at 35 k-points) on 16 vCPUs (Intel Xeon).", "r²SCAN+SOC single point with band energies (56 atoms, 2×2×2 k-mesh, with a search for the band edges over many further k-points): 11 min on 16 vCPUs (Intel Xeon).", "Together these used 4.8 vCPU-hours.", "Of these, the runs added for a study of the band edges with spin–orbit coupling (methods run: r²SCAN, r²SCAN+SOC) used 3.8 vCPU-hours.", "A calculation may also rest on runs that weren't added for it."]}}